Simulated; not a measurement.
{"formula": "Cm(NO3)(SO4)·3H2O", "space_group": "P2_1/m", "property": "orbital make-up of the electronic states", "method": {"name": "r²SCAN+rVV10, with Löwdin's projections of the states", "program": "our DFT code", "known_error": "In our tests on 61 crystals, our DFT code and VASP agreed within 0.05 eV on a centre and 1 point on a share nine times in ten, but another choice of orbitals often changes a share by 10 to 60% of itself, and typically moves a centre by 0.1 eV, or by 0.3 for an early metal's d and 0.7 for a metal's p."}, "notes": ["Our DFT code projects the states on free atoms' orbitals, made orthogonal by Löwdin's method, and our own script averages over energy, so counts and shares are approximate.", "A shell's centre is the mean energy of the middle 80% of its filled states, over all its element's atoms, and its marks are the means around their 10% and 90% points. Its count includes its share of the bonds, so a formally empty shell has one too.", "What a shell has below the lowest energy that is counted, as in the 2s bands of N, O and F, is left out, so its count can be short.", "Energies are from the valence-band top, and states are counted down to −12 eV. A shell may have gaps between its marks, so its centre is a mean and needn't be a level. Weight in a distant band can pull a mark far out, and the centre too.", "In reality the 5f states of Cm are much changed by spin–orbit coupling and by correlation, which are left out, so their figures are only a rough guide.", "The shares of the highest filled and the lowest empty state are means over any states that are degenerate with them. Those within 0.3 eV can differ, since a flatter band nearby can outweigh that state.", "The rest of the states lies in shells that aren't named, such as most elements' outer s, or in no orbital, as between the atoms. Most metals' empty p shells aren't projected on, so their neighbours' counts and shares take in part of that weight.", "The d shell of Cm is wide enough to take in part of the neighbours' states, so its weight in the filled states can be too high.", "The remaining notes are on the crystal's structure and ground state.", "Nearly all the compounds of Cm from which the hull is built are copies of like elements' compounds, so a missing competing phase is likelier than usual.", "The gap in r²SCAN+rVV10 is typically 20 to 30% too narrow, by our tests.", "With spin–orbit coupling a gap in r²SCAN+rVV10 is usually too narrow, so it needn't be nearer the real one than the gap without.", "r²SCAN+rVV10 can choose the wrong magnetic order, or give one to a crystal that really has none."], "caution": "The crystal's structure or ground state is in some doubt; see the notes after the results.", "structure": {"cell": {"a": 6.078, "b": 6.947, "c": 8.866, "beta": 93.8}, "sites": [["N", "2e", 0.1775, 0.25, 0.023], ["H", "4f", 0.025, 0.0508, 0.2722], ["H", "4f", 0.102, 0.5847, 0.4054], ["H", "4f", 0.2773, 0.636, 0.0573], ["Cm", "2e", 0.3482, 0.25, 0.7117], ["S", "2e", 0.4999, 0.25, 0.3813], ["O", "2e", 0.079, 0.25, 0.1398], ["O", "2e", 0.2773, 0.25, 0.4416], ["O", "2e", 0.6814, 0.25, 0.8833], ["O", "2e", 0.6573, 0.25, 0.518], ["O", "4f", 0.0248, 0.0487, 0.6612], ["O", "4f", 0.2283, 0.0953, 0.9592], ["O", "4f", 0.4735, 0.578, 0.7127]], "relaxed_in": "r²SCAN+rVV10", "starting_structure": "a guess, made by putting other elements into another crystal's structure, with its cell estimated from like compounds, by learned potentials and a fit to DFT's volumes"}, "values": {"filled_shells": {"N 2p": {"electrons_per_atom": 1.8, "centre_eV": -8.41, "lower_mark_eV": -8.6, "upper_mark_eV": -7.6}, "H 1s": {"electrons_per_atom": 0.4, "centre_eV": -7.15, "lower_mark_eV": -8.9, "upper_mark_eV": -4.3}, "Cm 6d": {"electrons_per_atom": 1.1, "centre_eV": -4.21, "lower_mark_eV": -8.2, "upper_mark_eV": -1.2}, "Cm 5f": {"electrons_per_atom": 7.1, "centre_eV": -0.42, "lower_mark_eV": -1.6, "upper_mark_eV": -0.1}, "S 3p": {"electrons_per_atom": 1.2, "centre_eV": -6.34, "lower_mark_eV": -6.9, "upper_mark_eV": -4.6}, "O 2p": {"electrons_per_atom": 4.8, "centre_eV": -3.5, "lower_mark_eV": -7.9, "upper_mark_eV": -0.9}}, "shares_within_0.3_eV_of_the_valence_band_top_percent": {"Cm 5f": 68, "O 2p": 30, "Cm 6d": 1, "the rest": 1}, "shares_within_0.3_eV_of_the_conduction_band_bottom_percent": {"O 2p": 55, "N 2p": 38, "Cm 6d": 2, "Cm 5f": 1, "H 1s": 1, "the rest": 3}, "shares_of_the_highest_filled_state_percent": {"Cm 5f": 63, "O 2p": 35, "Cm 6d": 1, "the rest": 1}, "shares_of_the_lowest_empty_state_percent": {"O 2p": 55, "N 2p": 38, "Cm 6d": 1, "Cm 5f": 1, "the rest": 4}}, "ground_state": {"method": "r²SCAN+rVV10", "program": "our DFT code", "energy_above_hull_meV_per_atom": 0, "magnetic_order": "antiferromagnetic", "kind_of_order_is_decided_in_this_method": false}, "notes_on_the_results": {"notes": ["The remaining notes are on the crystal's structure and ground state.", "The magnetic order is undecided, since the lowest states are too close to rank with confidence.", "The gap depends on the order: in r²SCAN+rVV10 and on the same k-points, another state, with a net moment of 7.0 μB per formula unit, has a gap that is 0.07 eV narrower."]}, "run_times": {"this_property": ["Our DFT code, r²SCAN+rVV10 single point with density of states (38 atoms, 48 k-points, 504-point k-mesh for the density of states, spin-polarised): 2.2 min on 16 vCPUs (AMD EPYC)."]}}